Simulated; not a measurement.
{"material": "Pnma SrCaSn(100) on R-3c AlF₃(01-12)", "family": "junctions of semiconductors and insulators", "design": {"substrate": "AlF3", "film": "SrCaSn", "fit": 1}, "method": "One abrupt interface between two stoichiometric slabs in vacuum, at 0 K, with the film strained to the substrate. Indices are on the axes of each space group's standard setting. Each crystal was relaxed beforehand in r²SCAN+rVV10 in VASP. The learned potential PET-MAD ranked its faces and endings, and with D3 chose the arrangement, and but for magnetic metals and some other magnets set the film's thinning and inner displacements and each slab's far face, which DFT holds as they are. r²SCAN+rVV10 in our DFT code (PAW, 480 eV, dipole correction) relaxed up to 6 Å on each side of the interface, and the same atoms of each slab alone, for up to three pairs of endings. The values are those of the pair with the highest work of separation less the cost of its two cuts, which is the potential's less what the bare slabs gain in DFT. Band edges are those of the unstrained bulk crystals in HSE06, plus any spin–orbit shift from r²SCAN in VASP, lined up by the atoms' potentials in each slab's middle, and followed to the interface along any field there.", "check_against_measurements": {"summary": "The valence offsets were compared with published measurements on 103 pairs, whatever face was measured, and the conduction offsets on 40, many of them derived from measured gaps. They were 0.91 and 0.93 eV off (root mean square). Half of the valence offsets were within 0.38 eV, but 19 missed by over 1 eV, and the worst by 3.9 eV. Sorted afterwards, those with a face that is said to be made neutral by a partly filled plane, or with a warning of a field, did no better than predicting no change, and those with a gap of over 6 eV were about 1.2 eV off. The work and the dipole are unchecked. About a fifth of the library was added after this comparison: most of its magnets, ordered alloys and semimetals, every crystal of over 24 atoms, and those with Pr, Nd or a noble gas.", "properties": {"valence offset": {"bar": "missed, with a mean error in a change of 0.92 eV, against a bar of 0.35 and 1.76 for predicting no change", "least_change_taken_as_resolved": "0.95 eV"}, "conduction offset": {"bar": "missed, with a mean error in a change of 0.70 eV, against a bar of 0.35 and 1.42 for predicting no change", "least_change_taken_as_resolved": "0.95 eV"}}}, "known_limit": "Our DFT code often warns that a k-mesh, which is shifted off Γ, lacks the crystal's symmetry. For 107 bulk crystals with that warning, the HSE06 gaps were within 0.1 eV of VASP's. Its effect on the slabs is untested.", "warnings": ["Nothing tests how far the two crystals would react in time, or whether this interface could be grown. Other faces, endings or oxygen contents can give very different values."], "caution": "Some of these results are doubtful; see the notes after them.", "substrate": {"formula": "AlF3", "space_group": "R-3c", "lattice_lengths_A": [4.795, 4.795, 12.48], "face": "(01-12)", "cells_in_the_ending": 1, "outer_planes_before_relaxing": "F, F₂ at 1.4 Å, Al₂ at 1.7 Å, F₂ at 2.1 Å (the cut goes through a plane of F₂, and leaves it partly filled, with F)", "on_the_relaxed_bare_face": "each element's outermost atom lies at a depth of 0.0 Å for F and 1.6 Å for Al", "hse06_gap_eV": 10.75, "r2scan_rvv10_gap_without_spin_orbit_coupling_eV": 9.22, "spin_orbit_coupling_included": false, "bare_ionisation_energy_eV": 13.53, "bare_electron_affinity_eV": 2.79}, "film": {"formula": "SrCaSn", "space_group": "Pnma", "lattice_lengths_A": [8.417, 5.141, 9.607], "face": "(100)", "cells_in_the_ending": 1, "outer_planes_before_relaxing": "Sr, Ca at 1.1 Å, Sn₂ at 1.9 Å, Ca at 2.8 Å", "on_the_relaxed_bare_face": "each element's outermost atom lies at a depth of 0.0 Å for Sr, 0.6 Å for Ca and 1.3 Å for Sn", "note": "The lattice lengths are the unstrained crystal's, and the bare levels the strained film's.", "hse06_gap_eV": 0.62, "r2scan_rvv10_gap_without_spin_orbit_coupling_eV": 0.57, "spin_orbit_coupling_included": true, "bare_ionisation_energy_eV": 2.24, "bare_electron_affinity_eV": 1.62}, "fit": "1 cell of SrCaSn(100) on 2 of AlF₃(01-12), with [010] along [01-1-1], in 47.9 Å² and 132 atoms; the film is strained by −0.2% and −2.8% in the plane and +1.2% along its normal", "values": {"valence_offset_eV": 9.94, "conduction_offset_eV": -0.19, "work_of_separation_J_per_m2": 0.6, "shortest_distance_across_A": 2.29, "interface_dipole_eV": -1.36, "alignment": "straddling (type I), with the lower conduction edge in SrCaSn and the higher valence edge in SrCaSn"}, "standard_errors": {}, "definitions": {"valence_offset_eV": "The film's valence edge less the substrate's.", "conduction_offset_eV": "The film's conduction edge less the substrate's.", "work_of_separation_J_per_m2": "The energy to part the interface into two relaxed slabs, with the film still strained.", "shortest_distance_across_A": "The shortest distance between an atom of the substrate and one of the film.", "interface_dipole_eV": "How far joining raises the film's levels against the substrate's, from where a common vacuum level puts them."}, "search": ["the learned potential PET-MAD, with D3's dispersion, relaxed 32 placings, and has a work of separation of 1.03 J/m² for this one", "AlF₃ ends, before relaxing and in one cell of its face, in F, F₂ at 1.4 Å, Al₂ at 1.7 Å, F₂ at 2.1 Å (the cut goes through a plane of F₂, and leaves it partly filled, with F)", "SrCaSn ends, before relaxing and in one cell of its face, in Sr, Ca at 1.1 Å, Sn₂ at 1.9 Å, Ca at 2.8 Å"], "other_endings": [], "bonding": "shortest distance across 2.29 Å (Ca–F, the film's atom first); contacts within 1.17 times their covalent radii and 0.7 Å of both atoms' shortest: Ca–F 2.1 per nm² at 2.29 Å, Sr–F 2.1 per nm² at 2.32 Å", "structure": {"cell_A": [[0.0, 4.997, 0.0], [-9.59, 0.0, 0.0], [0.0, 0.0, 61.44]], "symbols": "F F F Al Al F F F F F F Al Al F F F F F F Al Al F F F F F F Al Al F F F F F F Al Al F F F F F F Al Al F F F F F F Al Al F F F F F F Al Al F F F F F F Al Al F F F F F F Al Al F F F F F F Al Al F F F F F F Al Al F F F Sr Ca Sn Sn Ca Sr Sr Ca Sn Sn Ca Sr Sr Ca Sn Sn Ca Sr Sr Ca Sn Sn Ca Sr Sr Ca Sn Sn Ca Sr Sr Ca Sn Sn Ca Sr", "substrate_atoms": 96, "positions_from_the_learned_potential_A": [[-0.48, 1.12, 6.94], [-3.28, 2.05, 8.32], [-3.69, 4.5, 8.27], [-9.56, 0.99, 8.52], [-2.4, 3.46, 8.87], [-1.37, 4.88, 8.98], [-0.94, 2.48, 9.03], [-2.94, 3.39, 10.52], [-4.33, 0.88, 10.38], [-0.96, 4.3, 11.81], [-1.44, 1.81, 11.82], [-2.39, 3.29, 12.22], [-9.58, 0.79, 12.14], [-3.84, 2.27, 12.53], [-3.35, 4.77, 12.53], [-0.48, 0.69, 13.91], [-1.91, 3.19, 13.91], [-3.35, 1.61, 15.29], [-3.84, 4.11, 15.29], [-0.0, 0.59, 15.64], [-2.4, 3.09, 15.64], [-1.44, 4.57, 15.99], [-0.96, 2.07, 15.99], [-2.88, 2.99, 17.37], [-4.31, 0.49, 17.37], [-0.96, 3.91, 18.75], [-1.44, 1.41, 18.75], [-2.4, 2.89, 19.1], [-0.0, 0.4, 19.1], [-3.84, 1.88, 19.45], [-3.35, 4.38, 19.45], [-0.48, 0.3, 20.83], [-1.91, 2.8, 20.83], [-3.32, 1.21, 22.23], [-3.82, 3.68, 22.26], [-9.58, 0.19, 22.49], [-2.37, 2.68, 22.56], [-1.41, 4.16, 22.97], [-0.94, 1.66, 22.97], [-2.84, 2.58, 24.42], [-4.18, 0.11, 24.24], [-1.01, 3.57, 25.87], [-1.44, 0.98, 25.87], [-2.45, 2.49, 26.19], [-4.76, 0.0, 25.83], [-3.91, 1.41, 26.51], [-3.5, 3.96, 26.54], [-2.02, 2.42, 27.89], [-5.28, 1.12, 6.94], [-8.07, 2.05, 8.32], [-8.48, 4.5, 8.27], [-4.76, 0.99, 8.52], [-7.2, 3.46, 8.87], [-6.16, 4.88, 8.98], [-5.74, 2.48, 9.03], [-7.74, 3.39, 10.52], [-9.12, 0.88, 10.38], [-5.76, 4.3, 11.81], [-6.24, 1.81, 11.82], [-7.19, 3.29, 12.22], [-4.79, 0.79, 12.14], [-8.63, 2.27, 12.53], [-8.15, 4.77, 12.53], [-5.28, 0.69, 13.91], [-6.71, 3.19, 13.91], [-8.15, 1.61, 15.29], [-8.63, 4.11, 15.29], [-4.8, 0.59, 15.64], [-7.19, 3.09, 15.64], [-6.24, 4.57, 15.99], [-5.75, 2.07, 15.99], [-7.68, 2.99, 17.37], [-9.11, 0.49, 17.37], [-5.75, 3.91, 18.75], [-6.24, 1.41, 18.75], [-7.19, 2.89, 19.1], [-4.8, 0.4, 19.1], [-8.63, 1.88, 19.45], [-8.15, 4.38, 19.45], [-5.28, 0.3, 20.83], [-6.71, 2.8, 20.83], [-8.12, 1.2, 22.23], [-8.62, 3.69, 22.24], [-4.78, 0.19, 22.49], [-7.17, 2.68, 22.54], [-6.2, 4.16, 22.97], [-5.73, 1.66, 22.96], [-7.68, 2.59, 24.35], [-9.03, 0.08, 24.24], [-5.78, 3.57, 25.73], [-6.22, 0.98, 25.72], [-7.22, 2.49, 26.07], [-9.56, 5.0, 25.86], [-8.66, 1.41, 26.44], [-8.25, 3.96, 26.47], [-6.7, 2.4, 27.73], [-9.36, 0.0, 54.5], [-3.71, 0.0, 53.9], [-1.72, 2.5, 53.22], [-6.54, 0.0, 52.63], [-8.25, 2.5, 51.95], [-4.58, 2.5, 51.01], [-1.15, 0.0, 50.55], [-7.0, 0.0, 49.46], [-8.78, 2.5, 48.74], [-3.99, 5.0, 48.48], [-2.22, 2.49, 47.73], [-5.97, 2.5, 46.67], [-9.42, 4.99, 46.28], [-3.57, 4.99, 45.22], [-1.81, 2.49, 44.47], [-6.6, 4.99, 44.22], [-8.37, 2.5, 43.47], [-4.63, 2.49, 42.41], [-1.17, 5.0, 42.02], [-7.02, 4.99, 40.96], [-8.78, 2.5, 40.22], [-3.99, 5.0, 39.96], [-2.22, 2.49, 39.21], [-5.97, 2.5, 38.15], [-9.42, 4.99, 37.76], [-3.57, 4.99, 36.7], [-1.81, 2.49, 35.95], [-6.6, 4.99, 35.7], [-8.39, 2.49, 34.96], [-4.6, 2.48, 33.83], [-1.26, 4.98, 33.34], [-7.14, 4.99, 32.48], [-8.88, 2.49, 31.83], [-4.04, 4.98, 31.25], [-2.06, 2.48, 30.22], [-5.99, 2.49, 29.98]], "relaxed_positions_A": [[-0.48, 1.12, 6.94], [-3.28, 2.05, 8.32], [-3.69, 4.5, 8.27], [-9.56, 0.99, 8.52], [-2.4, 3.46, 8.87], [-1.37, 4.88, 8.98], [-0.94, 2.48, 9.03], [-2.94, 3.39, 10.52], [-4.33, 0.88, 10.38], [-0.96, 4.3, 11.81], [-1.44, 1.81, 11.82], [-2.39, 3.29, 12.22], [-9.58, 0.79, 12.14], [-3.84, 2.27, 12.53], [-3.35, 4.77, 12.53], [-0.48, 0.69, 13.91], [-1.91, 3.19, 13.91], [-3.35, 1.61, 15.29], [-3.84, 4.11, 15.29], [0.0, 0.59, 15.64], [-2.4, 3.09, 15.64], [-1.44, 4.57, 15.99], [-0.96, 2.07, 15.99], [-2.88, 2.99, 17.37], [-4.31, 0.49, 17.37], [-0.96, 3.91, 18.75], [-1.44, 1.41, 18.75], [-2.4, 2.89, 19.1], [0.0, 0.4, 19.1], [-3.84, 1.88, 19.45], [-3.35, 4.38, 19.45], [-0.48, 0.3, 20.83], [-1.91, 2.8, 20.83], [-3.34, 1.22, 22.21], [-3.82, 3.71, 22.23], [-9.57, 0.2, 22.52], [-2.38, 2.69, 22.59], [-1.42, 4.18, 22.92], [-0.93, 1.68, 22.91], [-2.8, 2.58, 24.36], [-4.28, 0.11, 24.27], [-0.96, 3.57, 25.8], [-1.42, 1.0, 25.8], [-2.41, 2.51, 26.18], [-4.79, 0.02, 25.98], [-3.88, 1.48, 26.39], [-3.4, 3.99, 26.4], [-1.96, 2.43, 27.84], [-5.28, 1.12, 6.94], [-8.07, 2.05, 8.32], [-8.48, 4.5, 8.27], [-4.76, 0.99, 8.52], [-7.2, 3.46, 8.87], [-6.16, 4.88, 8.98], [-5.74, 2.48, 9.03], [-7.74, 3.39, 10.52], [-9.12, 0.88, 10.38], [-5.76, 4.3, 11.81], [-6.24, 1.81, 11.82], [-7.19, 3.29, 12.22], [-4.79, 0.79, 12.14], [-8.63, 2.27, 12.53], [-8.15, 4.77, 12.53], [-5.28, 0.69, 13.91], [-6.71, 3.19, 13.91], [-8.15, 1.61, 15.29], [-8.63, 4.11, 15.29], [-4.8, 0.59, 15.64], [-7.19, 3.09, 15.64], [-6.24, 4.57, 15.99], [-5.75, 2.07, 15.99], [-7.68, 2.99, 17.37], [-9.11, 0.49, 17.37], [-5.75, 3.91, 18.75], [-6.24, 1.41, 18.75], [-7.19, 2.89, 19.1], [-4.8, 0.4, 19.1], [-8.63, 1.88, 19.45], [-8.15, 4.38, 19.45], [-5.28, 0.3, 20.83], [-6.71, 2.8, 20.83], [-8.13, 1.21, 22.19], [-8.63, 3.7, 22.19], [-4.78, 0.2, 22.55], [-7.18, 2.7, 22.57], [-6.23, 4.18, 22.91], [-5.74, 1.68, 22.91], [-7.69, 2.61, 24.31], [-9.06, 0.1, 24.23], [-5.78, 3.56, 25.65], [-6.25, 1.0, 25.64], [-7.2, 2.5, 26.07], [-9.54, 5.01, 25.89], [-8.66, 1.45, 26.39], [-8.22, 3.99, 26.42], [-6.69, 2.4, 27.68], [-9.38, -0.01, 54.31], [-3.73, -0.01, 53.71], [-1.74, 2.48, 53.03], [-6.56, -0.02, 52.44], [-8.27, 2.48, 51.75], [-4.61, 2.48, 50.81], [-1.17, -0.02, 50.35], [-7.02, -0.02, 49.27], [-8.8, 2.49, 48.54], [-4.01, 4.98, 48.29], [-2.24, 2.48, 47.53], [-5.99, 2.48, 46.48], [-9.44, 4.97, 46.09], [-3.59, 4.98, 45.03], [-1.83, 2.47, 44.28], [-6.62, 4.97, 44.03], [-8.39, 2.48, 43.28], [-4.65, 2.47, 42.22], [-1.19, 4.98, 41.82], [-7.04, 4.98, 40.77], [-8.8, 2.49, 40.02], [-4.01, 4.98, 39.77], [-2.24, 2.48, 39.01], [-5.99, 2.48, 37.96], [-9.44, 4.97, 37.57], [-3.59, 4.98, 36.51], [-1.83, 2.47, 35.76], [-6.62, 4.97, 35.51], [-8.42, 2.47, 34.76], [-4.64, 2.47, 33.7], [-1.26, 4.97, 33.17], [-7.18, 4.97, 32.3], [-8.88, 2.47, 31.62], [-4.05, 4.96, 31.06], [-2.06, 2.46, 30.13], [-5.98, 2.47, 29.88]], "largest_force_eV_per_A": 0.057}, "notes_on_the_results": {"warnings": ["AlF₃'s bare levels, and so the dipole, are those of its partly filled plane, and may be far from a real surface's. So may the line-up, where the crystals hardly bond."]}, "run_times": ["structure search with the learned potential PET-MAD and D3 (132 atoms): 507 s on 16 vCPUs (AMD EPYC).", "r²SCAN+rVV10 potentials and edges of a bulk crystal in our DFT code, 2 runs (8 to 12 atoms): 9 to 11 s each on 16 vCPUs (AMD EPYC).", "HSE06 band edges of a bulk crystal in our DFT code, 2 runs (8 to 12 atoms): 10 to 14 s each on 16 vCPUs (AMD EPYC, Intel Xeon).", "r²SCAN+rVV10 relaxation of a slab in our DFT code, 3 runs (36 to 132 atoms): 53 to 516 s each on 16 vCPUs (AMD EPYC, Intel Xeon).", "r²SCAN+rVV10 single point of a slab in our DFT code, 3 runs (36 to 132 atoms): 27 to 82 s each on 16 vCPUs (AMD EPYC, Intel Xeon)."]}